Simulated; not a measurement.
{"property": "local vibrational modes of a defect", "host": "wurtzite ZnO", "formula": "ZnO", "defect": "N on a site of O paired with Na on a site of Zn", "symbol": "N_O–Na_Zn", "charge": "+4", "space_group_of_the_host": "P6_3mc", "series": ["Local modes of N on a site of O paired with another defect, in wurtzite ZnO", "Local modes of N_O–Na_Zn in wurtzite ZnO, by charge", "Local modes of N_O–Na_Zn(+4) across hosts"], "method": "Every value is calculated by DFT, and not measured, in the plane-wave PAW program VASP 6.6.1, and is in the meta-GGA r²SCAN unless it's under another method's name. The cell has 72 sites, on the lattice of r²SCAN in our DFT code, with one mean-value k-point, a cutoff of 500 eV and the PAW files N_GW_new, Na_pv, O_GW_new and Zn_GW. Its charge has a uniform background, and its forces no correction for that. Each run began with a rough one in PBEsol, from neutral atoms, whose mismatch in charge can set off a BRMIX warning there. The form and spin that it starts from were the lowest at this charge in HSE06, in a search of many sites, shapes and spins in our DFT code, on an earlier build, in which this charge is stable for some Fermi levels. That leaves out states whose carrier spreads into the host's bands. Such a search misses a lower form in about 4% of cases. r²SCAN relaxed that start, and moved the light atom (N#1) by ±0.02 Å along three axes. The other force constants began as the perfect supercell's in r²SCAN, with guessed springs for new bonds. Those that a local mode needs were then calculated, by further moves along it, until at least 95% of it lay along calculated moves. That analysis is by our own code. To compare methods, the screened hybrid HSE06 and the GGAs PBEsol and RPBE were each set to relax the defect in that cell, and to move it there along the highest of those modes, up to three (only the highest of a degenerate set), allowing for a small change in their shape. All keep that one lattice. Each method's own would change its values. There is no dispersion term, spin–orbit coupling, temperature or zero-point expansion of the lattice.", "lab_check": "For modes of heavier atoms, r²SCAN passed a check against 45 measured lines in semiconductors, with none in an oxide. It found no mode for one. Its harmonic values of the rest were 2.0% off on average and 9% at worst, and its changes between defects in one host were 8% off, with the right sign in 269 of the 270 that were over 3%. HSE06 was about 2% off, and PBEsol and RPBE 3 to 4% too low. Over both H and heavier atoms, 45 isotope shifts were 4.6% off. Most of the measured lines were read in abstracts, reviews and tables, and no mode in a gap of the host's bands was among them.", "known_error": "In 95 defects in oxides, nitrides and other crystals with wide gaps, a cell of about twice this size changed local modes by 0.5% on average and 2.6% at most, but for one that relaxed otherwise. A 2×2×2 k-mesh changed those of about 120 defects by 0.2% on average and 3% at most. Harder PAW files at 950 eV changed 115 defects' modes by 0.5% on average and 7% at most. Moving every atom changed three defects' by at most 0.2%. A mode near a band's edge can count as local in one cell and not in another, and one can be missed if it's weakly localised, above all in a gap, or if it lies mostly on a displaced neighbour. Under 1,000 cm⁻¹ HSE06's values, which come from its forces, are now and then rough. ", "definitions": "A local mode here lies outside the perfect crystal's phonon bands (over 1% above their top, or in a gap and 2.5% clear of them), and has at least 30% of its kinetic energy on the light atoms and their neighbours. The defect's other atoms may have modes of their own, which are given apart, and only where they were calculated and lie over 2% above the bands. The point group is that of the atoms within about 3 Å of the defect, to 0.05 Å. Modes that it makes degenerate are given as one, at their mean, since the cell's shape and its k-points can split them, and can lower the point group too. Wavenumbers are harmonic unless they're called anharmonic, and are for each element's commonest isotope. Whether a mode shows in infrared absorption or Raman scattering isn't calculated. A light atom's force constants and own wavenumbers are with every other atom held, along its three principal axes, and aren't lines of a spectrum. Its quartiles are those of the wavenumbers among which its kinetic energy along that axis is shared once all atoms move. Inside the host's bands these are rough, since they rest mostly on the perfect crystal's force constants, and are no sharp lines. A small v is a vacancy.", "notes": ["In the search this charge was not stable in r²SCAN, so it may not occur in equilibrium.", "The partly guessed force constants suggest a further mode above the host's bands, on the defect's other atoms. It wasn't calculated, and may be false.", "It may have further local modes, whose calculation didn't settle."], "structure_in_r²SCAN": {"shape": "One N lies between the sites, with 2 O at 1.25 to 1.27 Å, 1 Zn at 2.14 Å and 1 Na at 2.67 Å. One Na lies between the sites, with 5 O at 2.22 to 2.68 Å, 1 N at 2.67 Å and 2 Zn at 2.69 to 2.76 Å. A 4-fold site of Zn is empty, 1.40 Å from the N and 1.30 Å from the Na. A 4-fold site of O is empty, 3.09 Å from the N and 1.70 Å from the Na. The two empty sites are 1.97 Å apart. Those two atoms are 2.67 Å apart. Of the host's other atoms, these have drawn apart: O–Zn from 1.97 to 3.02 Å, O–Zn from 1.98 to 2.81 Å and Zn–O from 1.97 to 3.39 Å.", "point_group": "C1", "atoms_Å": {"N#1": "0.000 0.000 0.000", "O#2": "0.665 -1.055 -0.031", "O#3": "0.663 1.072 -0.120", "Zn#4": "-2.059 0.109 0.575", "Na#5": "2.493 0.263 0.930", "Zn#6": "5.166 0.162 0.693", "O#7": "1.312 -0.076 -2.822", "O#8": "4.468 1.755 -0.086", "O#9": "1.393 -0.075 2.828"}, "largest_force_left_eV/Å": 0.005}, "electrons_in_r²SCAN": {"net_spin_μB": 0, "least_gap_within_one_spin_at_the_k_point_eV": 1.44, "energies_of_other_net_spins_above_it_unrelaxed_eV": {"2 μB": 1.9}}, "top_of_the_host's_phonon_bands_in_r²SCAN": "584 cm⁻¹, from the force constants of a perfect cell of 140 sites. Those lack the long-range field of the longest longitudinal optical waves, which may lie higher, or in a gap. Without that field a gap among the optical bands can also close, and a mode in it then isn't listed.", "local_modes": [{"r²SCAN_wavenumber_cm⁻¹": 1360, "degeneracy": 1, "lies": "133% above the host's phonon bands", "motion": "It mainly stretches O#2–N#1.", "shares_of_its_kinetic_energy": {"N#1": 0.56, "O#2": 0.4, "O#3": 0.04}, "moves_for_a_longest_of_1": {"N#1": "-0.83 0.55 0.09", "O#2": "0.50 -0.61 -0.03", "O#3": "0.21 0.15 -0.03"}, "changes_of_bonds_with_those_moves": {"N#1–O#2": 1.69, "N#1–O#3": 0.22, "N#1–Zn#4": -0.86, "N#1–Na#5": 0.7}, "direction_of_N#1's_move": "85° from the c axis", "isotopes_in_r²SCAN": [{"change": "¹⁵N in place of ¹⁴N at N#1", "wavenumber_cm⁻¹": 1335, "shift_cm⁻¹": -25.3}, {"change": "¹⁸O in place of ¹⁶O at O#2", "wavenumber_cm⁻¹": 1330, "shift_cm⁻¹": -29.9}], "by_method_cm⁻¹": {"r²SCAN": 1360, "HSE06": 1474, "PBEsol": 1332, "RPBE": 1311}, "methods'_range_as_%_of_their_mean": 11.8}, {"r²SCAN_wavenumber_cm⁻¹": 1250, "degeneracy": 1, "lies": "114% above the host's phonon bands", "motion": "It mainly stretches O#3–N#1.", "shares_of_its_kinetic_energy": {"N#1": 0.63, "O#3": 0.35, "O#2": 0.02}, "moves_for_a_longest_of_1": {"N#1": "-0.48 -0.87 0.10", "O#2": "-0.03 0.16 -0.01", "O#3": "0.43 0.55 -0.07"}, "changes_of_bonds_with_those_moves": {"N#1–O#2": -0.62, "N#1–O#3": 1.69, "N#1–Zn#4": -0.46, "N#1–Na#5": 0.5}, "direction_of_N#1's_move": "84° from the c axis", "isotopes_in_r²SCAN": [{"change": "¹⁵N in place of ¹⁴N at N#1", "wavenumber_cm⁻¹": 1224, "shift_cm⁻¹": -26.4}, {"change": "¹⁸O in place of ¹⁶O at O#3", "wavenumber_cm⁻¹": 1226, "shift_cm⁻¹": -24.6}], "by_method_cm⁻¹": {"r²SCAN": 1250, "HSE06": 1372, "PBEsol": 1266, "RPBE": 1206}, "methods'_range_as_%_of_their_mean": 13.0}, {"r²SCAN_wavenumber_cm⁻¹": 839, "degeneracy": 1, "lies": "44% above the host's phonon bands", "shares_of_its_kinetic_energy": {"O#3": 0.43, "O#2": 0.41, "N#1": 0.16}, "moves_for_a_longest_of_1": {"N#1": "0.64 -0.05 -0.10", "O#2": "-0.29 -0.93 0.08", "O#3": "-0.31 0.95 0.01"}, "changes_of_bonds_with_those_moves": {"N#1–O#2": 0.24, "N#1–O#3": 0.34, "N#1–Zn#4": 0.66, "N#1–Na#5": -0.54}, "isotopes_in_r²SCAN": [{"change": "¹⁵N in place of ¹⁴N at N#1", "wavenumber_cm⁻¹": 834, "shift_cm⁻¹": -4.7}], "by_method_cm⁻¹": {"r²SCAN": 839, "HSE06": 868, "PBEsol": 820, "RPBE": 805}, "methods'_range_as_%_of_their_mean": 7.6}, {"r²SCAN_wavenumber_cm⁻¹": 356, "degeneracy": 1, "lies": "in the gap between the host's phonon bands, from 269 to 379 cm⁻¹", "motion": "It's mostly a motion of other atoms, with under a tenth of its kinetic energy on N#1.", "shares_of_its_kinetic_energy": {"O#3": 0.35, "Na#5": 0.27, "N#1": 0.09, "O#9": 0.07, "O#2": 0.04}, "moves_for_a_longest_of_1": {"N#1": "-0.22 -0.11 0.48", "O#2": "0.19 0.19 -0.18", "O#3": "-0.84 0.13 -0.52", "Zn#4": "0.01 0.03 -0.06", "Na#5": "0.70 -0.17 0.14", "Zn#6": "-0.07 0.00 0.02", "O#8": "-0.15 -0.11 0.01", "O#9": "0.04 0.05 0.45"}, "changes_of_bonds_with_those_moves": {"N#1–Zn#4": -0.36, "N#1–Na#5": 0.73}, "isotopes_in_r²SCAN": [{"change": "¹⁵N in place of ¹⁴N at N#1", "wavenumber_cm⁻¹": 355, "shift_cm⁻¹": -1.0}]}, {"r²SCAN_wavenumber_cm⁻¹": 326, "degeneracy": 1, "lies": "in the gap between the host's phonon bands, from 269 to 379 cm⁻¹", "shares_of_its_kinetic_energy": {"N#1": 0.25, "O#8": 0.19, "O#7": 0.17, "O#3": 0.1, "Na#5": 0.06}, "moves_for_a_longest_of_1": {"N#1": "-0.37 -0.07 -0.93", "O#2": "0.00 0.13 0.19", "O#3": "-0.37 0.09 0.43", "Zn#4": "0.06 -0.01 0.11", "Na#5": "0.38 -0.03 -0.01", "Zn#6": "-0.06 -0.03 0.05", "O#7": "0.02 0.04 -0.76", "O#8": "0.67 0.45 0.09", "O#9": "0.03 0.03 0.25"}, "changes_of_bonds_with_those_moves": {"N#1–Zn#4": -0.13, "N#1–Na#5": 1.02}, "direction_of_N#1's_move": "22° from the c axis", "isotopes_in_r²SCAN": [{"change": "¹⁵N in place of ¹⁴N at N#1", "wavenumber_cm⁻¹": 323, "shift_cm⁻¹": -2.8}]}], "light_atoms_in_r²SCAN": [{"atom": "N#1", "neighbours_Å": {"O#2": 1.248, "O#3": 1.266, "Zn#4": 2.141, "Na#5": 2.673}, "principal_axes": [{"axis": "0.74 -0.67 -0.07", "force_constant_eV/Å²": 58.7, "own_wavenumber_cm⁻¹": 1068, "quartiles_cm⁻¹": [230, 1360, 1360]}, {"axis": "-0.66 -0.74 0.13", "force_constant_eV/Å²": 52.4, "own_wavenumber_cm⁻¹": 1009, "quartiles_cm⁻¹": [200, 1250, 1250]}, {"axis": "-0.14 -0.05 -0.99", "force_constant_eV/Å²": 4.68, "own_wavenumber_cm⁻¹": 301, "quartiles_cm⁻¹": [220, 330, 330]}]}], "bonds_by_method_Å": {"mean from N#1 to O#2 and O#3": {"r²SCAN": 1.257, "HSE06": 1.241, "PBEsol": 1.26, "RPBE": 1.27}}, "host_crystal": {"primitive_cell_Å": ["3.2354 0.0000 0.0000", "-1.6177 2.8020 0.0000", "0.0000 0.0000 5.2115"], "supercell_matrices": {"72 sites": [[-1, -3, -1], [1, 3, -1], [3, 0, -1]]}}, "run_times": ["r²SCAN relaxation, force constants and local modes, in VASP, in the small cell (72 atoms): 17,531 s on 16 vCPUs (AMD EPYC).", "HSE06 relaxation and displacements, in VASP, in the small cell (72 atoms): 3,435 s on 32 vCPUs (AMD EPYC).", "PBEsol relaxation and displacements, in VASP, in the small cell (72 atoms): 709 s on 16 vCPUs (AMD EPYC).", "RPBE relaxation and displacements, in VASP, in the small cell (72 atoms): 1,703 s on 16 vCPUs (AMD EPYC).", "r²SCAN single point at another spin, in VASP, in the small cell (72 atoms): 435 s on 16 vCPUs (AMD EPYC)."]}